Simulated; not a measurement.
{"formula": "VAt2Cl", "space_group": "Cmcm", "property": "magnetic ground state among collinear orders", "method": {"name": "r²SCAN+rVV10", "program": "dft", "known_error": "On metals of V to Ni other than oxides and halides in our tests, it told rightly whether a magnet has a net moment or is an antiferromagnet in 82 of 96, made strong magnets' net moments 14% too large on average, and gave moments to 13 of 22 that have no magnetic order."}, "notes": ["The moments are spins alone, and a site's is that within a sphere whose radius is about 0.4 of its atom's shortest bond.", "The values with spin–orbit coupling rest on a further run, with no atom moved and the spins started along c. All the others leave it out.", "The polarisation is averaged over about 0.1 eV.", "Nearly all the compounds of At from which the hull is built are copies of like elements' compounds, so a missing competing phase is likelier than usual.", "Spin–orbit coupling, left out unless a result names it, is strong in At. In our r²SCAN tests it raised four astatides' formation energies by 0.2 eV per At atom, lowered KAtF₄'s by as much, and narrowed the astatides' gaps by up to 0.9 eV.", "r²SCAN+rVV10 can give a metal moments that are too large, or that the real one lacks, and can choose the wrong order."], "caution": "Some of these results are doubtful; see the notes after them.", "structure": {"cell": {"a": 13.133, "b": 6.363, "c": 6.317}, "sites": [["V", "4a", 0, 0, 0], ["At", "8g", 0.1515, 0.2037, 0.25], ["Cl", "4c", 0, 0.7221, 0.25]], "relaxed_in": "r²SCAN+rVV10", "starting_structure": "a guess, made by putting other elements into another crystal's structure, with its cell estimated from like compounds, by learned potentials and a fit to DFT's volumes"}, "values": {"magnetic_order": "ferromagnetic", "kind_of_order_is_decided_in_this_method": true, "net_moment_μB_per_formula_unit": 2.0, "magnetisation_T": 0.18, "site_moments_μB": {"V": 1.87, "At": -0.09}, "spin_polarisation_at_fermi_level_percent": 100, "whole_band_gap_of_the_insulating_spin_eV": 1.35, "with_spin_orbit": {"sizes_of_spin_moments_μB": {"V": 1.96}, "net_spin_moment_μB_per_formula_unit": 2.16}, "without_it_on_the_same_k_points": {"sizes_of_spin_moments_μB": {"V": 1.88}, "net_spin_moment_μB_per_formula_unit": 2.0}, "list_of_orders": [{"order": "parallel spins", "energy_meV_per_magnetic_atom": 0}, {"order": "spins opposed in none of the V–V pairs at 3.16 Å, none at 6.36 Å and all at 7.30 Å", "energy_meV_per_magnetic_atom": 11.8}, {"order": "spins opposed in none of the V–V pairs at 3.16 Å, half at 6.36 Å and 1/4 at 7.30 Å", "energy_meV_per_magnetic_atom": 11.8}, {"order": "spins opposed in none of the V–V pairs at 3.16 Å, all at 6.36 Å and half at 7.30 Å", "energy_meV_per_magnetic_atom": 17.4}, {"order": "spins opposed in all of the V–V pairs at 3.16 Å, none at 6.36 Å and all at 7.30 Å", "energy_meV_per_magnetic_atom": 61}]}, "ground_state": {"method": "r²SCAN+rVV10", "program": "dft", "energy_above_hull_meV_per_atom": 42}, "notes_on_the_results": {"notes": ["By their coarse meshes of k-points, the list's energies can be several meV off.", "This is the lowest state found from 16 collinear starts. The list's distances and energies, per V, are from rougher runs with fewer k-points, on the structure relaxed from parallel spins. With the two compared states relaxed and with the full k-points, the best other state of short period (spins opposed in none of the pairs at 3.16 Å, all at 6.36 Å and half at 7.30 Å) lies 10.7 meV per V higher. An order that turns over less often, as with two layers up and two down, or unevenly, as with one spin in four, lies closer to parallel spins, at +7.4 meV per V with the full k-points, but isn't counted as the best other state. The list leaves out further states, from +47 up.", "The best other state, which lay at +17.4 meV per V in the rougher runs, has relaxed into a structure that differs from the ground state's by a strain of up to 1.7% and shifts of up to 0.04 Å. A start with parallel spins that is relaxed from there reaches no clearly lower form.", "It is a half-metal, with its gap in the minority spin."]}}